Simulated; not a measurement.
{"formula": "Y2ScSbO7", "space_group": "Imma", "property": "Bader charges", "method": {"name": "r²SCAN, with Bader's analysis of the density", "program": "our DFT code", "known_error": "In our tests on over 100 crystals, our DFT code's and VASP's mean charges of an element differed by 0.01 e in the median, and by about 0.3 e at most, in perchlorates, where our DFT code's match a calculation with all the electrons."}, "notes": ["Sites are numbered by element in the order of the structure's list, and are given only where an element's atoms differ by 0.05 e or more.", "A Bader charge is not an oxidation state: in a salt it's usually smaller, and in an alloy it also counts how the atoms share the space.", "Our own script averages the atoms' charges, and gives any maximum of the density on a bond between two like atoms of a non-metal or metalloid to those atoms.", "The values leave out spin–orbit coupling.", "The remaining notes are on the crystal's structure and ground state.", "The gap in r²SCAN is typically 20 to 30% too narrow, by our tests."], "values": {"mean_charges_e": {"Y": 2.28, "Sc": 2.13, "Sb": 3.09, "O": -1.4}, "charges_of_unlike_sites_e": {"O1": -1.46, "O2": -1.37, "O3": -1.42, "O4": -1.38}, "mean_basin_volumes_Å3": {"Y": 12.5, "Sc": 8.4, "Sb": 8.9, "O": 13.7}}, "structure": {"cell": {"a": 7.274, "b": 7.374, "c": 10.327}, "sites": [["Y", "4a", 0, 0, 0], ["Y", "4c", 0.25, 0.25, 0.25], ["Sc", "4d", 0.25, 0.25, 0.75], ["Sb", "4b", 0, 0, 0.5], ["O", "4e", 0, 0.25, 0.1293], ["O", "4e", 0, 0.25, 0.4281], ["O", "4e", 0, 0.25, 0.8495], ["O", "16j", 0.2006, 0.0291, 0.6255]], "relaxed_in": "r²SCAN", "starting_structure": "a guess, made by putting other elements into another crystal's structure, and relaxing or resizing it with learned potentials"}, "ground_state": {"method": "r²SCAN", "program": "our DFT code", "energy_above_hull_meV_per_atom": 0, "magnetic_order": "none"}, "run_times": {"this_property": ["Our DFT code, r²SCAN single point with Bader charges (22 atoms, 5×5×5 k-mesh): 27 s on 4 vCPUs (AMD EPYC)."]}}